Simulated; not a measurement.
{"formula": "TlLaSiS4", "space_group": "P2_1", "property": "band gap", "method": {"name": "HSE06, without phonons or spin–orbit coupling, but for the values that name the coupling", "program": "dft", "known_error": "In our tests on 150 semiconductors to which it gave 1 to 4 eV, HSE06 missed the measured gap by 0.3 eV on average, and was up to about 1 eV too narrow in ionic ones."}, "notes": ["HSE06's band edges were sought on its k-mesh, at points where the ground state's bands lie at or near their edges, and where its own levels pointed to a narrower gap. So a place that symmetry doesn't fix is usually taken from those bands, and is only rough.", "The change that spin–orbit coupling makes to the gap is from HSE06 made self-consistent with it.", "In our tests on 16 gaps under 4 eV, HSE06 with the coupling was 0.2 eV narrower than measured on average, and it can be 1 eV narrower in an ionic crystal.", "Coordinates of k are in the reciprocal axes of the conventional cell."], "values": {"band_gap_eV": 3.38, "gap_type": "indirect", "valence_top_at": "near k = (0, 0.25, 0.5)", "conduction_bottom_at": "zone-boundary point k = (0.5, 0, −0.5)", "least_direct_gap_eV": 3.45, "least_direct_gap_at": "zone-boundary point k = (0.5, 0, −0.5)", "band_gap_with_spin_orbit_eV": 3.32, "least_direct_gap_with_spin_orbit_eV": 3.39}, "structure": {"cell": {"a": 6.57, "b": 6.576, "c": 8.631, "beta": 107.85}, "sites": [["Tl", "2a", 0.2287, 0, 0.4313], ["La", "2a", 0.264, 0.0128, 0.9463], ["Si", "2a", 0.2923, 0.4957, 0.191], ["S", "2a", 0.0992, 0.4958, 0.3446], ["S", "2a", 0.11, 0.4758, 0.9391], ["S", "2a", 0.4916, 0.7565, 0.2264], ["S", "2a", 0.4872, 0.7505, 0.7655]], "relaxed_in": "r²SCAN+rVV10", "starting_structure": "a guess, made by putting other elements into another crystal's structure, and relaxing or resizing it with learned potentials"}, "ground_state": {"method": "r²SCAN+rVV10", "program": "dft", "energy_above_hull_meV_per_atom": 0, "band_gap_eV": 2.88, "band_gap_with_spin_orbit_eV": 2.8, "magnetic_order": "none"}, "run_times": {"this_property": ["HSE06 single point with band energies (14 atoms, 24 k-points, bands at 4 k-points): 17 s on 16 vCPUs (AMD EPYC).", "HSE06 single point with band energies, 3 runs (14 atoms): from 24 s (12 k-points, bands at 2 k-points) to 70 s (24 k-points, bands at 3 k-points) on 16 vCPUs (Intel Xeon), summing to 2.0 min.", "HSE06+SOC single point with band energies (14 atoms, 12 k-points, bands at 2 k-points): 4.5 min on 16 vCPUs (Intel Xeon).", "Together these used 1.8 vCPU-hours."]}}